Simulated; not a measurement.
{"formula": "BaRhAl2", "space_group": "Pnma", "property": "plasma frequency and Fermi velocity", "method": {"name": "r²SCAN", "program": "The DFT code and BoltzTraP2 26.3.1", "known_error": "In our tests on 28 metals, its plasma frequencies missed the measured ones by 13% in the median and were mostly too high, most of all in the magnets Fe and FeSn, at 1.7 and 2.6 times the measured."}, "notes": ["BoltzTraP2 interpolated the bands from 910 irreducible k-points. The sums over the Fermi surface are at 300 K, without spin–orbit coupling. The plasma frequency is Drude's, unscreened. All electrons are taken to have one mean free path λ, which isn't calculated. Correlations that make electrons heavier are left out."], "caution": "The crystal's structure or ground state is in some doubt; see the notes after the results.", "values": {"plasma_frequency_eV": 1.91, "rms_fermi_velocity_1e5_m_per_s": 2.13, "resistivity_times_mean_free_path_1e-16_ohm_m2": 31.4, "lowest_plasma_frequency_eV": 1.88, "highest_plasma_frequency_eV": 1.96, "resistivity_times_mean_free_path_along_best_axis_1e-16_ohm_m2": 30.7, "resistivity_times_mean_free_path_along_worst_axis_1e-16_ohm_m2": 32.8}, "structure": {"cell": {"a": 16.099, "b": 7.132, "c": 6.34}, "sites": [["Ba", "4c", 0.095, 0.25, 0.352], ["Ba", "4c", 0.3672, 0.25, 1.0084], ["Rh", "4c", 0.1954, 0.25, 0.7759], ["Rh", "4c", 0.4297, 0.25, 0.541], ["Al", "8d", 0.0595, 0.0652, 0.87], ["Al", "8d", 0.2065, 0.5578, 1.0125]], "relaxed_in": "r²SCAN", "starting_structure": "a guess, made by putting other elements into a known structure and scaling its cell"}, "ground_state": {"method": "r²SCAN", "program": "dft", "energy_above_hull_meV_per_atom": 133, "magnetic_order": "none"}, "notes_on_the_results": {"notes": ["The plasma frequency is 1.96 eV along b, 1.88 along c and 1.88 along a, with a root mean square of 1.91. On their own k-mesh, these sums have 0.70 states per eV and atom at the Fermi level.", "The resistivity times λ is 30.7 × 10⁻¹⁶ Ω m² along c, 30.9 along b and 32.8 along a, with a harmonic mean of 31.4.", "The remaining notes are on the crystal's structure and ground state.", "The crystal's relaxation moved far from the starting structure.", "Another structure of this formula, one built by analogy with a form of BaRhIn₂, in space group Cmcm, lies 72 meV per atom below the crystal."]}, "run_times": {"this_property": ["r²SCAN single point with band energies, 10 runs (32 atoms, 60 k-points): from 37 s (bands at 27 k-points) to 4.0 min (bands at 455 k-points) on 16 vCPUs, summing to 17 min.", "BoltzTraP2, band interpolation and Boltzmann transport, 5 runs (32 atoms, 14 bands): from 2 s (27 irreducible k-points) to 9 s (910 irreducible k-points) on 4 vCPUs (AMD EPYC), summing to 21 s.", "Together these used 4.5 vCPU-hours."]}}